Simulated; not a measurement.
{"property": "local vibrational modes of a defect", "host": "rutile GeO₂", "formula": "GeO2", "defect": "Sb on a site of Ge paired with Si on a site of Ge", "symbol": "Sb_Ge–Si_Ge", "charge": "+1", "space_group_of_the_host": "P4_2/mnm", "series": ["Local modes of Si on a site of Ge paired with another defect, in rutile GeO₂", "Local modes of Sb_Ge–Si_Ge in rutile GeO₂, by charge", "Local modes of Sb_Ge–Si_Ge(+1) across hosts"], "method": "Every value is calculated by DFT, and not measured, in the plane-wave PAW program VASP 6.6.1, and is in the meta-GGA r²SCAN unless it's under another method's name. The cell has 84 sites, on the lattice of r²SCAN in our DFT code, with one mean-value k-point, a cutoff of 500 eV and the PAW files Ge_d, O_GW_new, Sb_GW and Si. Its charge has a uniform background, and its forces no correction for that. Each run began with a rough one in PBEsol, from neutral atoms, whose mismatch in charge can set off a BRMIX warning there. The form and spin that it starts from were the lowest at this charge in HSE06, in a search of many sites, shapes and spins in our DFT code, on an earlier build, in which this charge is stable for some Fermi levels. That leaves out states whose carrier spreads into the host's bands. Such a search misses a lower form in about 4% of cases. r²SCAN relaxed that start, and moved the light atom (Si#1) by ±0.02 Å along three axes. The other force constants began as the perfect supercell's in r²SCAN, with guessed springs for new bonds. Those that a local mode needs were then calculated, by further moves along it, until at least 95% of it lay along calculated moves. That analysis is by our own code. To compare methods, the screened hybrid HSE06 and the GGAs PBEsol and RPBE were each set to relax the defect in that cell, and to move one light atom there along its stiffest axis. All keep that one lattice. Each method's own would change its values. There is no dispersion term, spin–orbit coupling, temperature or zero-point expansion of the lattice.", "lab_check": "For modes of heavier atoms, r²SCAN passed a check against 45 measured lines in semiconductors, with none in an oxide. It found no mode for one. Its harmonic values of the rest were 2.0% off on average and 9% at worst, and its changes between defects in one host were 8% off, with the right sign in 269 of the 270 that were over 3%. HSE06 was about 2% off, and PBEsol and RPBE 3 to 4% too low. Over both H and heavier atoms, 45 isotope shifts were 4.6% off. Most of the measured lines were read in abstracts, reviews and tables, and no mode in a gap of the host's bands was among them.", "known_error": "In 95 defects in oxides, nitrides and other crystals with wide gaps, a cell of about twice this size changed local modes by 0.5% on average and 2.6% at most, but for one that relaxed otherwise. A 2×2×2 k-mesh changed those of about 120 defects by 0.2% on average and 3% at most. Harder PAW files at 950 eV changed 115 defects' modes by 0.5% on average and 7% at most. Moving every atom changed three defects' by at most 0.2%. A mode near a band's edge can count as local in one cell and not in another, and one can be missed if it's weakly localised, above all in a gap, or if it lies mostly on a displaced neighbour. Under 1,000 cm⁻¹ HSE06's values, which come from its forces, are now and then rough. ", "definitions": "A local mode here lies outside the perfect crystal's phonon bands (over 1% above their top, or in a gap and 2.5% clear of them), and has at least 30% of its kinetic energy on the light atoms and their neighbours. The defect's other atoms may have modes of their own, which are given apart, and only where they were calculated and lie over 2% above the bands. The point group is that of the atoms within about 3 Å of the defect, to 0.05 Å. Modes that it makes degenerate are given as one, at their mean, since the cell's shape and its k-points can split them, and can lower the point group too. Wavenumbers are harmonic unless they're called anharmonic, and are for each element's commonest isotope. Whether a mode shows in infrared absorption or Raman scattering isn't calculated. A light atom's force constants and own wavenumbers are with every other atom held, along its three principal axes, and aren't lines of a spectrum. Its quartiles are those of the wavenumbers among which its kinetic energy along that axis is shared once all atoms move. Inside the host's bands these are rough, since they rest mostly on the perfect crystal's force constants, and are no sharp lines. A small v is a vacancy.", "notes": ["The perfect host's force constants were calculated with the PAW file Ge_d_GW in place of Ge_d."], "structure_in_r²SCAN": {"shape": "One Sb lies on a 6-fold site of Ge, with 6 O at 1.96 Å. One Si lies on a 6-fold site of Ge, with 6 O at 1.76 to 1.85 Å. Those two atoms are 2.91 Å apart.", "point_group": "C2v", "atoms_Å": {"Si#1": "0.000 0.000 0.000", "O#2": "0.825 -0.838 1.309", "O#3": "-0.833 0.833 1.308", "O#4": "0.846 -0.853 -1.353", "O#5": "-0.843 0.855 -1.354", "O#6": "1.314 1.308 -0.064", "O#7": "-1.313 -1.309 -0.062", "Sb#8": "0.001 0.001 -2.905"}, "largest_force_left_eV/Å": 0.002}, "electrons_in_r²SCAN": {"net_spin_μB": 0, "least_gap_within_one_spin_at_the_k_point_eV": 3.52, "energies_of_other_net_spins_above_it_unrelaxed_eV": {"2 μB": 3.5}}, "top_of_the_host's_phonon_bands_in_r²SCAN": "864 cm⁻¹, from the force constants of a perfect cell of 144 sites. Those lack the long-range field of the longest longitudinal optical waves, which may lie higher, or in a gap. Without that field a gap among the optical bands can also close, and a mode in it then isn't listed.", "local_modes": "In r²SCAN none was found about Si#1, whose motion is shared among the host's own modes, or only weakly localised.", "light_atoms_in_r²SCAN": [{"atom": "Si#1", "neighbours_Å": {"O#2": 1.759, "O#3": 1.76, "O#4": 1.809, "O#5": 1.81, "O#6": 1.855, "O#7": 1.855}, "principal_axes": [{"axis": "0.00 0.00 1.00", "force_constant_eV/Å²": 36.3, "own_wavenumber_cm⁻¹": 594, "quartiles_cm⁻¹": [480, 590, 700]}, {"axis": "-0.70 0.71 0.00", "force_constant_eV/Å²": 25.4, "own_wavenumber_cm⁻¹": 496, "quartiles_cm⁻¹": [350, 430, 600]}, {"axis": "0.71 0.70 0.00", "force_constant_eV/Å²": 15.5, "own_wavenumber_cm⁻¹": 389, "quartiles_cm⁻¹": [270, 360, 450]}]}], "own_wavenumber_of_Si#1_along_its_stiffest_axis": {"by_method_cm⁻¹": {"r²SCAN": 594, "HSE06": 596, "PBEsol": 590, "RPBE": 594}, "methods'_range_as_%_of_their_mean": 1.0}, "bonds_by_method_Å": {"mean from Si#1 to O#2, O#3, O#4 and O#5": {"r²SCAN": 1.785, "HSE06": 1.784, "PBEsol": 1.784, "RPBE": 1.783}}, "host_crystal": {"primitive_cell_Å": ["0.0000 0.0000 2.8701", "4.4116 0.0000 0.0000", "0.0000 4.4116 0.0000"], "supercell_matrices": {"84 sites": [[3, -1, 0], [0, -2, -1], [-1, 1, -2]]}}, "run_times": ["r²SCAN relaxation, force constants and local modes, in VASP, in the small cell (84 atoms): 3,268 s on 16 vCPUs (Intel Xeon).", "HSE06 relaxation and displacements, in VASP, in the small cell (84 atoms): 1,864 s on 32 vCPUs (AMD EPYC).", "PBEsol relaxation and displacements, in VASP, in the small cell (84 atoms): 285 s on 16 vCPUs (AMD EPYC).", "RPBE relaxation and displacements, in VASP, in the small cell (84 atoms): 404 s on 16 vCPUs (AMD EPYC).", "r²SCAN single point at another spin, in VASP, in the small cell (84 atoms): 196 s on 16 vCPUs (AMD EPYC)."]}